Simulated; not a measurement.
{"material": "Cmcm CaAg(001) on F-43m AlAs(110)", "family": "metals on semiconductors and insulators", "design": {"substrate": "AlAs", "film": "CaAg", "fit": 1}, "method": "One abrupt interface between two stoichiometric slabs in vacuum, at 0 K, with the film strained to the substrate. Indices are on the axes of each space group's standard setting. Each crystal was relaxed beforehand in r²SCAN+rVV10 in VASP. The learned potential PET-MAD ranked its faces and endings, and with D3 chose the arrangement, and but for magnetic metals and some other magnets set the film's thinning and inner displacements and each slab's far face, which DFT holds as they are. r²SCAN+rVV10 in our DFT code (PAW, 480 eV, dipole correction) relaxed up to 6 Å on each side of the interface, and the same atoms of each slab alone, for up to three pairs of endings. The values are those of the pair with the highest work of separation less the cost of its two cuts, which is the potential's less what the bare slabs gain in DFT. Band edges are those of the unstrained bulk crystals in HSE06, plus any spin–orbit shift from r²SCAN in VASP, lined up by the atoms' potentials in each slab's middle, and followed to the interface along any field there.", "check_against_measurements": {"summary": "The barriers were compared with published measurements on 249 pairs, whatever face was measured and with a pair's two barriers related by its measured gap, and were 0.45 eV off for electrons and 0.53 for holes (root mean square), with the largest misses on wide gaps. Their differences between two substrates under one metal beat predicting none, though for electrons only narrowly without the gaps of over 5 eV, but those between two metals on one substrate didn't: they were 0.44 eV off against 0.38, though 70% of those measured at 0.2 eV or more had the right sign. The works were compared with those of 62 pairs, mostly from liquid drops on ceramics or glass and then raised by 28% (the median by which the solid metals' calculated surface energies exceed their liquids' measured surface tensions), and were 0.76 J/m² too high on average, most of all on nitrides, SiC and diamond, and their differences were worse than predicting none (1.04 against 0.54 J/m²). The dipole is unchecked. Where two metals' barriers were calculated to differ by 0.65 eV or more, the measured difference was typically a third of that, so a ranking of metals is the calculation's, and may not hold in real contacts. The 25 electron barriers that were calculated at 0.6 eV or less, with 1.5 eV or more for holes, were 0.5 eV too low on average. About a fifth of the library was added after this comparison: most of its magnets, ordered alloys and semimetals, every crystal of over 24 atoms, and those with Pr, Nd or a noble gas. Eleven electron barriers with those metals, seven of them Cr's, were then 0.77 eV off, or 0.43 without Cr on BN, which was 2.2 eV too low. Three more were stopped unfinished.", "properties": {"electron barrier": {"bar": "missed, with an error in a change of substrate of 0.63 eV, against a bar of 0.40 and 1.31 for predicting no change", "least_change_taken_as_resolved": "0.65 eV"}, "hole barrier": {"bar": "missed, with an error in a change of substrate of 0.80 eV, against a bar of 0.40 and 1.71 for predicting no change", "least_change_taken_as_resolved": "0.8 eV"}}, "failed": {"a barrier's change between two metals on one substrate": "an error of 0.44 eV, against a bar of 0.40 and 0.38 for predicting no change", "work of separation": "an error in a change of 1.04 J/m², against a bar of 0.45 and 0.54 for predicting no change"}}, "known_limit": "Against measurements of liquid metals on crystals with a gap, this method's works of separation did worse than predicting no change. They are those of ideal, clean faces, and can be many times the measured ones, above all on diamond, SiC and nitrides. Our DFT code often warns that a k-mesh, which is shifted off Γ, lacks the crystal's symmetry. For 107 bulk crystals with that warning, the HSE06 gaps were within 0.1 eV of VASP's. Its effect on the slabs is untested.", "warnings": ["Nothing tests how far the two crystals would react in time, or whether this interface could be grown. Other faces, endings or oxygen contents can give very different values."], "substrate": {"formula": "AlAs", "space_group": "F-43m", "lattice_lengths_A": [5.667, 5.667, 5.667], "face": "(110)", "cells_in_the_ending": 1, "outer_planes_before_relaxing": "AlAs, AlAs at 2.0 Å", "on_the_relaxed_bare_face": "each element's outermost atom lies at a depth of 0.0 Å for As and 0.7 Å for Al", "hse06_gap_eV": 1.98, "r2scan_rvv10_gap_without_spin_orbit_coupling_eV": 1.76, "spin_orbit_coupling_included": true, "bare_ionisation_energy_eV": 5.74, "bare_electron_affinity_eV": 3.76}, "film": {"formula": "CaAg", "space_group": "Cmcm", "lattice_lengths_A": [3.979, 11.276, 4.695], "face": "(001)", "cells_in_the_ending": 1, "outer_planes_before_relaxing": "CaAg, CaAg at 2.3 Å", "on_the_relaxed_bare_face": "each element's outermost atom lies at a depth of 0.0 Å for Ca and 0.0 Å for Ag", "note": "The lattice lengths are the unstrained crystal's, and the bare levels the strained film's.", "bare_work_function_eV": 3.18}, "fit": "2 cells of CaAg(001) on 2 of AlAs(110), with [100] along [1-10], in 45.4 Å² and 56 atoms; the film is strained by +0.7% and +0.5% in the plane and −0.9% along its normal", "values": {"electron_barrier_eV": 0.9, "hole_barrier_eV": 1.08, "work_of_separation_J_per_m2": 1.44, "shortest_distance_across_A": 2.58, "interface_dipole_eV": -1.48}, "standard_errors": {}, "definitions": {"electron_barrier_eV": "The substrate's conduction edge less the Fermi level.", "hole_barrier_eV": "The Fermi level less the substrate's valence edge.", "work_of_separation_J_per_m2": "The energy to part the interface into two relaxed slabs, with the film still strained.", "shortest_distance_across_A": "The shortest distance between an atom of the substrate and one of the film.", "interface_dipole_eV": "How far joining raises the film's levels against the substrate's, from where a common vacuum level puts them."}, "search": ["the learned potential PET-MAD, with D3's dispersion, relaxed 32 placings, and has a work of separation of 1.45 J/m² for this one", "AlAs ends, before relaxing and in one cell of its face, in AlAs, AlAs at 2.0 Å", "CaAg ends, before relaxing and in one cell of its face, in CaAg, CaAg at 2.3 Å"], "other_endings": [], "bonding": "shortest distance across 2.58 Å (Ag–Al, the film's atom first); contacts within 1.17 times their covalent radii and 0.7 Å of both atoms' shortest: Ag–Al 4.4 per nm² at 2.58 Å, Ca–As 8.8 per nm² at 2.86–3.18 Å", "structure": {"cell_A": [[4.007, 0.0, 0.0], [0.0, 11.334, 0.0], [0.0, 0.0, 40.96]], "symbols": "Al As Al As Al As Al As Al As Al As Al As Al As Al As Al As Al As Al As Al As Al As Al As Al As Al As Al As Ca Ag Ca Ag Ca Ag Ca Ag Ca Ag Ca Ag Ca Ag Ca Ag Ca Ag Ca Ag", "substrate_atoms": 36, "positions_from_the_learned_potential_A": [[4.0, 10.91, 7.37], [2.0, 4.08, 6.69], [2.0, 2.85, 8.82], [4.01, 1.43, 8.93], [0.0, 11.32, 10.93], [2.0, 4.22, 10.89], [2.0, 2.83, 12.91], [0.0, 1.42, 12.91], [0.0, 0.0, 14.92], [2.0, 4.25, 14.92], [2.0, 2.83, 16.92], [0.0, 1.42, 16.92], [0.03, 11.33, 18.91], [1.98, 4.26, 18.92], [2.03, 2.84, 20.9], [0.01, 1.43, 20.93], [3.78, 0.0, 22.91], [2.27, 4.17, 22.94], [4.0, 5.24, 7.37], [2.0, 9.75, 6.69], [2.0, 8.52, 8.82], [4.01, 7.09, 8.93], [0.0, 5.65, 10.93], [2.0, 9.89, 10.89], [2.0, 8.5, 12.91], [0.0, 7.08, 12.91], [0.0, 5.67, 14.92], [2.0, 9.92, 14.92], [2.0, 8.5, 16.92], [0.0, 7.08, 16.92], [3.98, 5.66, 18.91], [2.03, 9.92, 18.92], [1.98, 8.51, 20.9], [4.0, 7.09, 20.93], [0.22, 5.67, 22.91], [1.73, 9.83, 22.94], [1.0, 3.17, 34.27], [1.0, 6.36, 34.25], [3.01, 5.66, 32.04], [3.01, 2.48, 32.04], [1.0, 3.24, 29.75], [1.0, 6.44, 29.75], [3.12, 5.64, 27.48], [2.81, 2.43, 27.41], [0.53, 3.08, 24.94], [1.16, 6.33, 25.2], [3.0, 8.84, 34.27], [3.0, 0.69, 34.25], [1.0, 11.33, 32.04], [1.0, 8.14, 32.04], [3.01, 8.91, 29.75], [3.0, 0.77, 29.75], [0.89, 11.31, 27.48], [1.2, 8.1, 27.41], [3.47, 8.75, 24.94], [2.85, 0.66, 25.21]], "relaxed_positions_A": [[4.0, 10.91, 7.37], [2.0, 4.08, 6.69], [2.0, 2.85, 8.82], [4.01, 1.43, 8.93], [0.0, 11.32, 10.93], [2.0, 4.22, 10.89], [2.0, 2.83, 12.91], [0.0, 1.42, 12.91], [0.0, 0.0, 14.92], [2.0, 4.25, 14.92], [2.0, 2.83, 16.92], [0.0, 1.42, 16.92], [0.02, 11.33, 18.92], [1.98, 4.25, 18.92], [2.03, 2.85, 20.93], [0.01, 1.43, 20.93], [3.84, 0.04, 22.95], [2.22, 4.19, 22.98], [4.0, 5.24, 7.37], [2.0, 9.75, 6.69], [2.0, 8.52, 8.82], [4.01, 7.09, 8.93], [0.0, 5.65, 10.93], [2.0, 9.89, 10.89], [2.0, 8.5, 12.91], [0.0, 7.08, 12.91], [0.0, 5.67, 14.92], [2.0, 9.92, 14.92], [2.0, 8.5, 16.92], [0.0, 7.08, 16.92], [3.99, 5.66, 18.92], [2.02, 9.92, 18.92], [1.98, 8.51, 20.93], [4.0, 7.09, 20.93], [0.16, 5.71, 22.95], [1.78, 9.85, 22.98], [1.0, 3.21, 34.28], [1.0, 6.4, 34.26], [3.01, 5.7, 32.05], [3.01, 2.52, 32.05], [1.0, 3.28, 29.76], [1.0, 6.47, 29.76], [3.19, 5.66, 27.47], [2.79, 2.42, 27.41], [0.46, 3.04, 24.92], [1.27, 6.33, 25.19], [3.0, 8.87, 34.28], [3.01, 0.73, 34.26], [1.0, 11.37, 32.05], [1.0, 8.18, 32.05], [3.01, 8.95, 29.76], [3.0, 0.81, 29.76], [0.82, 11.33, 27.47], [1.21, 8.08, 27.41], [3.55, 8.7, 24.92], [2.73, 0.66, 25.19]], "largest_force_eV_per_A": 0.015}, "run_times": ["structure search with the learned potential PET-MAD and D3 (56 atoms): 150 s on 16 vCPUs (AMD EPYC).", "r²SCAN+rVV10 potentials and edges of a bulk crystal in our DFT code (2 atoms): 4 s on 16 vCPUs (AMD EPYC).", "HSE06 band edges of a bulk crystal in our DFT code (2 atoms): 6 s on 16 vCPUs (AMD EPYC).", "r²SCAN+rVV10 relaxation of a slab in our DFT code, 2 runs (36 to 56 atoms): 20 to 123 s each on 16 vCPUs (AMD EPYC).", "r²SCAN+rVV10 single point of a slab in our DFT code, 2 runs (36 to 56 atoms): 58 to 192 s each on 16 vCPUs (AMD EPYC, Intel Xeon).", "r²SCAN+rVV10 relaxation of a slab in our DFT code (20 atoms): 42 s on 16 vCPUs (AMD EPYC).", "r²SCAN+rVV10 single point of a slab in our DFT code (20 atoms): 36 s on 16 vCPUs (AMD EPYC)."]}